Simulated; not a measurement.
{"formula": "Ag5InF8", "space_group": "I-4", "property": "band gap", "method": {"name": "HSE06, without phonons or spin–orbit coupling, but for the values that name the coupling", "program": "dft", "known_error": "In our tests on 80 compounds of Cu or Ag, HSE06 missed the measured gap by 0.35 eV on average, and was usually too narrow."}, "notes": ["Coordinates of k are in the reciprocal axes of the conventional cell."], "caution": "The crystal's structure or ground state is in some doubt; see the notes after the results.", "values": {"band_gap_eV": 1.88, "gap_type": "indirect", "valence_top_at": "zone-boundary point k = (0.5, 0.5, 0.5)", "conduction_bottom_at": "Γ", "least_direct_gap_eV": 2.06, "least_direct_gap_at": "Γ", "band_gap_with_spin_orbit_eV": 1.84}, "structure": {"cell": {"a": 7.119, "c": 7.281}, "sites": [["Ag", "2a", 0, 0, 0], ["Ag", "8g", 0.0956, 0.2536, 0.6638], ["In", "2c", 0, 0.5, 0.25], ["F", "8g", 0.0533, 0.3268, 0.995], ["F", "8g", 0.0703, 0.2185, 0.3309]], "relaxed_in": "r²SCAN", "starting_structure": "a guess, made by putting other elements into another crystal's structure, and relaxing or resizing it with learned potentials"}, "ground_state": {"method": "r²SCAN", "program": "dft", "energy_above_hull_meV_per_atom": 14, "band_gap_eV": 0.56, "magnetic_order": "none"}, "notes_on_the_results": {"notes": ["The gap with spin–orbit coupling is HSE06's, less the 0.04 eV that the coupling takes from the gap in r²SCAN on this structure.", "The remaining notes are on the crystal's structure and ground state.", "Learned potentials relaxed some other structures of this formula and put them higher, and DFT didn't calculate them, so one may still be lower."]}, "run_times": {"this_property": ["HSE06 single point with band energies (14 atoms, 108 k-points, bands at 2 k-points): 40 s on 16 vCPUs (AMD EPYC).", "r²SCAN+SOC single point with band energies (14 atoms, 96 k-points, with a search for the band edges over many further k-points): 33 s on 16 vCPUs (AMD EPYC).", "Together these used 19 vCPU-minutes.", "Of these, the runs added for a study of the band edges with spin–orbit coupling (methods run: r²SCAN+SOC) used 8.8 vCPU-minutes.", "A calculation may also rest on runs that weren't added for it."]}}